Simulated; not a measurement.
{"material": "P6₄22 TaSi₂(0001) on Pnma BaCu₂S₂(001)", "family": "metals on semiconductors and insulators", "design": {"substrate": "BaCu2S2", "film": "TaSi2", "fit": 1}, "method": "One abrupt interface between two stoichiometric slabs in vacuum, at 0 K, with the film strained to the substrate. Indices are on the axes of each space group's standard setting. Each crystal was relaxed beforehand in r²SCAN+rVV10 in VASP. The learned potential PET-MAD ranked its faces and endings, and with D3 chose the arrangement, and but for magnetic metals and some other magnets set the film's thinning and inner displacements and each slab's far face, which DFT holds as they are. r²SCAN+rVV10 in our DFT code (PAW, 480 eV, dipole correction) relaxed up to 6 Å on each side of the interface, and the same atoms of each slab alone, for up to three pairs of endings. The values are those of the pair with the highest work of separation less the cost of its two cuts, which is the potential's less what the bare slabs gain in DFT. Band edges are those of the unstrained bulk crystals in HSE06, plus any spin–orbit shift from r²SCAN in VASP, lined up by the atoms' potentials in each slab's middle, and followed to the interface along any field there.", "check_against_measurements": {"summary": "The barriers were compared with published measurements on 249 pairs, whatever face was measured and with a pair's two barriers related by its measured gap, and were 0.45 eV off for electrons and 0.53 for holes (root mean square), with the largest misses on wide gaps. Their differences between two substrates under one metal beat predicting none, though for electrons only narrowly without the gaps of over 5 eV, but those between two metals on one substrate didn't: they were 0.44 eV off against 0.38, though 70% of those measured at 0.2 eV or more had the right sign. The works were compared with those of 62 pairs, mostly from liquid drops on ceramics or glass and then raised by 28% (the median by which the solid metals' calculated surface energies exceed their liquids' measured surface tensions), and were 0.76 J/m² too high on average, most of all on nitrides, SiC and diamond, and their differences were worse than predicting none (1.04 against 0.54 J/m²). The dipole is unchecked. Where two metals' barriers were calculated to differ by 0.65 eV or more, the measured difference was typically a third of that, so a ranking of metals is the calculation's, and may not hold in real contacts. The 25 electron barriers that were calculated at 0.6 eV or less, with 1.5 eV or more for holes, were 0.5 eV too low on average. About a fifth of the library was added after this comparison: most of its magnets, ordered alloys and semimetals, every crystal of over 24 atoms, and those with Pr, Nd or a noble gas. Eleven electron barriers with those metals, seven of them Cr's, were then 0.77 eV off, or 0.43 without Cr on BN, which was 2.2 eV too low. Three more were stopped unfinished.", "properties": {"electron barrier": {"bar": "missed, with an error in a change of substrate of 0.63 eV, against a bar of 0.40 and 1.31 for predicting no change", "least_change_taken_as_resolved": "0.65 eV"}, "hole barrier": {"bar": "missed, with an error in a change of substrate of 0.80 eV, against a bar of 0.40 and 1.71 for predicting no change", "least_change_taken_as_resolved": "0.8 eV"}}, "failed": {"a barrier's change between two metals on one substrate": "an error of 0.44 eV, against a bar of 0.40 and 0.38 for predicting no change", "work of separation": "an error in a change of 1.04 J/m², against a bar of 0.45 and 0.54 for predicting no change"}}, "known_limit": "Against measurements of liquid metals on crystals with a gap, this method's works of separation did worse than predicting no change. They are those of ideal, clean faces, and can be many times the measured ones, above all on diamond, SiC and nitrides.", "warnings": ["Nothing tests how far the two crystals would react in time, or whether this interface could be grown. Other faces, endings or oxygen contents can give very different values."], "caution": "Some of these results are doubtful; see the notes after them.", "substrate": {"formula": "BaCu2S2", "space_group": "Pnma", "lattice_lengths_A": [9.189, 4.003, 10.32], "face": "(001)", "cells_in_the_ending": 1, "outer_planes_before_relaxing": "Cu, CuS at 0.7 Å, CuS at 1.6 Å, Cu at 2.3 Å", "on_the_relaxed_bare_face": "each element's outermost atom lies at a depth of 0.0 Å for S, 0.4 Å for Cu and 3.5 Å for Ba", "hse06_gap_eV": 2.03, "r2scan_rvv10_gap_without_spin_orbit_coupling_eV": 1.29, "spin_orbit_coupling_included": true, "bare_ionisation_energy_eV": 5.78, "bare_electron_affinity_eV": 3.75}, "film": {"formula": "TaSi2", "space_group": "P6_422", "lattice_lengths_A": [4.767, 4.767, 6.553], "face": "(0001)", "cells_in_the_ending": 1, "outer_planes_before_relaxing": "TaSi₂, TaSi₂ at 2.2 Å", "on_the_relaxed_bare_face": "each element's outermost atom lies at a depth of 0.0 Å for Si and 0.2 Å for Ta", "note": "The lattice lengths are the unstrained crystal's, and the bare levels the strained film's.", "bare_work_function_eV": 4.13}, "fit": "4 cells of TaSi₂(0001) on 2 of BaCu₂S₂(001), with [1-100] along [010], in 73.6 Å² and 172 atoms; the film is strained by −3.0% and −3.6% in the plane and +1.5% along its normal", "values": {"electron_barrier_eV": 1.41, "hole_barrier_eV": 0.62, "work_of_separation_J_per_m2": 2.26, "shortest_distance_across_A": 2.26, "interface_dipole_eV": -1.03}, "standard_errors": {"electron_barrier_eV": 0.2, "hole_barrier_eV": 0.2, "interface_dipole_eV": 0.2}, "definitions": {"electron_barrier_eV": "The substrate's conduction edge less the Fermi level.", "hole_barrier_eV": "The Fermi level less the substrate's valence edge.", "work_of_separation_J_per_m2": "The energy to part the interface into two relaxed slabs, with the film still strained.", "shortest_distance_across_A": "The shortest distance between an atom of the substrate and one of the film.", "interface_dipole_eV": "How far joining raises the film's levels against the substrate's, from where a common vacuum level puts them.", "standard_errors": "Rough allowances for tied endings, a field in a slab, charge in r²SCAN's bands or a semimetal's gap on the k-mesh. They aren't statistical, and leave out the method's own error."}, "search": ["the learned potential PET-MAD, with D3's dispersion, relaxed 30 placings of 3 pairs of endings, and has a work of separation of 2.54 J/m² for this one", "BaCu₂S₂ ends, before relaxing and in one cell of its face, in Cu, CuS at 0.7 Å, CuS at 1.6 Å, Cu at 2.3 Å", "TaSi₂ ends, before relaxing and in one cell of its face, in TaSi₂, TaSi₂ at 2.2 Å", "TaSi₂ is chiral, and the search may have laid it in either hand"], "other_endings": ["in the same DFT with BaCu₂S₂ ending in BaS, Cu at 0.7 Å, CuS at 1.4 Å, CuS at 2.3 Å, which ranks 0.72 J/m² behind: electron barrier 1.53 eV, hole barrier 0.50 eV, dipole +1.29 eV and work of separation 1.52 J/m², with a bare ionisation energy of 3.35 eV for BaCu₂S₂ and Si–Cu nearest across (its joined cell's furthest atom, of Cu, moved 2.07 Å; less sure, for charge in r²SCAN's own bands, a rearranged joined cell and a rearranged bare slab)", "in the same DFT with BaCu₂S₂ ending in BaS, BaS at 1.7 Å, Cu at 2.3 Å, CuS at 3.0 Å, which ranks 1.26 J/m² behind: electron barrier 1.26 eV, hole barrier 0.77 eV, dipole +1.77 eV and work of separation 1.01 J/m², with a bare ionisation energy of 3.13 eV for BaCu₂S₂ and Ta–S nearest across (its joined cell's furthest atom, of Si, moved 0.36 Å; less sure, for a field in a slab)"], "bonding": "shortest distance across 2.26 Å (Si–S, the film's atom first); contacts within 1.17 times their covalent radii and 0.7 Å of both atoms' shortest: Si–S 1.4 per nm² at 2.26 Å, Si–Cu 16.3 per nm² at 2.31–2.56 Å, Ta–S 4.1 per nm² at 2.49–2.60 Å, Ta–Cu 13.6 per nm² at 2.69–3.01 Å", "structure": {"cell_A": [[8.006, 0.0, 0.0], [0.0, 9.189, 0.0], [0.0, 0.0, 51.2]], "symbols": "S Ba Ba S Cu Cu S S Cu Cu S Ba Ba S Cu Cu S S Cu Cu S Ba Ba S Cu Cu S S Cu Cu S Ba Ba S Cu Cu S S Cu Cu S Ba Ba S Cu Cu S S Cu Cu S Ba Ba S Cu Cu S S Cu Cu S Ba Ba S Cu Cu S S Cu Cu S Ba Ba S Cu Cu S S Cu Cu S Ba Ba S Cu Cu S S Cu Cu S Ba Ba S Cu Cu S S Cu Cu Ta Si Si Ta Si Si Ta Si Si Ta Si Si Ta Si Si Ta Si Si Ta Si Si Ta Si Si Ta Si Si Ta Si Si Ta Si Si Ta Si Si Ta Si Si Ta Si Si Ta Si Si Ta Si Si Ta Si Si Ta Si Si Ta Si Si Ta Si Si Ta Si Si Ta Si Si Ta Si Si Ta Si Si", "substrate_atoms": 100, "positions_from_the_learned_potential_A": [[3.0, 9.13, 6.77], [1.0, 2.21, 6.89], [1.0, 7.1, 8.12], [3.01, 4.5, 8.27], [3.0, 0.51, 8.99], [1.0, 3.9, 9.59], [1.0, 1.52, 9.72], [3.0, 7.75, 10.45], [3.0, 5.36, 10.48], [1.0, 8.62, 11.25], [1.0, 4.8, 11.79], [3.0, 2.25, 11.91], [3.0, 6.8, 13.39], [1.0, 0.18, 13.49], [1.0, 4.08, 14.05], [3.0, 0.75, 14.76], [3.0, 3.15, 14.8], [1.0, 6.04, 15.63], [1.0, 8.44, 15.67], [3.0, 5.11, 16.38], [3.0, 9.01, 16.94], [1.0, 2.39, 17.04], [1.0, 6.98, 18.55], [3.0, 4.42, 18.65], [3.0, 0.51, 19.21], [1.0, 3.84, 19.92], [1.0, 1.44, 19.96], [3.0, 7.74, 20.79], [3.0, 5.35, 20.83], [1.0, 8.68, 21.54], [1.0, 4.77, 22.1], [3.0, 2.21, 22.2], [3.0, 6.8, 23.71], [1.0, 0.18, 23.81], [1.0, 4.08, 24.37], [3.0, 0.75, 25.08], [3.0, 3.15, 25.12], [1.0, 6.04, 25.95], [1.0, 8.44, 25.99], [3.0, 5.13, 26.62], [2.99, 9.04, 27.15], [1.05, 2.44, 27.52], [1.27, 7.02, 28.79], [2.97, 4.48, 28.87], [2.37, 0.48, 31.47], [0.14, 4.29, 31.29], [0.51, 1.52, 30.66], [3.25, 7.53, 31.36], [2.98, 4.36, 31.1], [0.12, 8.64, 31.57], [7.0, 9.13, 6.77], [5.0, 2.21, 6.89], [5.0, 7.1, 8.12], [7.01, 4.5, 8.27], [7.01, 0.51, 8.99], [5.0, 3.9, 9.59], [5.01, 1.52, 9.72], [7.01, 7.75, 10.45], [7.0, 5.36, 10.48], [5.01, 8.62, 11.25], [5.01, 4.8, 11.79], [7.01, 2.25, 11.91], [7.01, 6.8, 13.39], [5.0, 0.18, 13.49], [5.0, 4.08, 14.05], [7.01, 0.75, 14.76], [7.01, 3.15, 14.8], [5.0, 6.04, 15.63], [5.0, 8.44, 15.67], [7.01, 5.11, 16.38], [7.01, 9.01, 16.94], [5.0, 2.39, 17.04], [5.0, 6.98, 18.55], [7.01, 4.42, 18.65], [7.01, 0.51, 19.21], [5.0, 3.84, 19.92], [5.0, 1.44, 19.96], [7.01, 7.74, 20.79], [7.01, 5.35, 20.83], [5.0, 8.68, 21.54], [5.0, 4.77, 22.1], [7.01, 2.21, 22.2], [7.01, 6.8, 23.71], [5.0, 0.18, 23.81], [5.0, 4.08, 24.37], [7.01, 0.75, 25.08], [7.01, 3.15, 25.12], [5.0, 6.04, 25.95], [5.0, 8.44, 25.99], [7.03, 5.11, 26.77], [7.05, 9.0, 27.24], [4.96, 2.49, 27.37], [5.12, 6.91, 28.93], [6.94, 4.22, 29.04], [6.96, 0.61, 29.32], [4.17, 2.26, 31.5], [4.69, 0.83, 29.86], [7.43, 6.63, 31.04], [5.61, 4.22, 31.08], [6.04, 0.67, 31.59], [0.18, 8.74, 44.33], [1.49, 6.42, 44.43], [6.86, 1.87, 44.43], [6.17, 0.7, 42.19], [0.9, 0.7, 42.19], [7.45, 7.59, 42.19], [0.17, 1.85, 39.99], [1.53, 8.79, 40.0], [6.82, 8.69, 40.0], [0.17, 8.74, 37.79], [1.53, 6.39, 37.79], [6.82, 1.91, 37.8], [6.17, 0.71, 35.65], [0.87, 0.74, 35.59], [7.45, 7.58, 35.63], [0.16, 1.81, 33.25], [1.43, 8.75, 33.53], [6.74, 8.67, 33.49], [0.18, 4.15, 44.33], [1.49, 1.83, 44.43], [6.86, 6.47, 44.43], [6.17, 5.29, 42.19], [0.9, 5.29, 42.19], [7.45, 3.0, 42.19], [0.17, 6.44, 39.99], [1.53, 4.2, 40.0], [6.82, 4.1, 40.0], [0.17, 4.14, 37.78], [1.55, 1.81, 37.79], [6.82, 6.49, 37.8], [6.2, 5.29, 35.61], [0.89, 5.28, 35.56], [7.47, 2.98, 35.53], [0.11, 6.43, 33.4], [1.56, 4.16, 33.16], [6.8, 4.08, 33.31], [4.18, 1.85, 44.33], [5.5, 8.72, 44.43], [2.86, 4.17, 44.43], [2.17, 3.0, 42.19], [4.9, 3.0, 42.19], [3.45, 0.7, 42.19], [4.17, 4.15, 39.99], [5.53, 1.9, 40.0], [2.82, 1.8, 40.0], [4.17, 1.85, 37.79], [5.53, 8.69, 37.81], [2.81, 4.19, 37.78], [2.17, 3.01, 35.55], [4.9, 3.02, 35.62], [3.43, 0.71, 35.59], [4.2, 4.17, 33.44], [5.51, 1.91, 33.48], [2.85, 1.85, 33.38], [4.18, 6.44, 44.33], [5.5, 4.12, 44.43], [2.86, 8.76, 44.43], [2.17, 7.59, 42.19], [4.9, 7.59, 42.19], [3.45, 5.29, 42.19], [4.17, 8.74, 39.99], [5.53, 6.49, 40.0], [2.82, 6.4, 40.0], [4.17, 6.44, 37.8], [5.54, 4.1, 37.8], [2.81, 8.79, 37.79], [2.17, 7.59, 35.6], [4.89, 7.6, 35.61], [3.46, 5.29, 35.61], [4.15, 8.75, 33.42], [5.42, 6.46, 33.46], [2.82, 6.37, 33.26]], "relaxed_positions_A": [[3.0, 9.13, 6.77], [1.0, 2.21, 6.89], [1.0, 7.1, 8.12], [3.01, 4.5, 8.27], [3.0, 0.51, 8.99], [1.0, 3.9, 9.59], [1.0, 1.52, 9.72], [3.0, 7.75, 10.45], [3.0, 5.36, 10.48], [1.0, 8.62, 11.25], [1.0, 4.8, 11.79], [3.0, 2.25, 11.91], [3.0, 6.8, 13.39], [1.0, 0.18, 13.49], [1.0, 4.08, 14.05], [3.0, 0.75, 14.76], [3.0, 3.15, 14.8], [1.0, 6.04, 15.63], [1.0, 8.44, 15.67], [3.0, 5.11, 16.38], [3.0, 9.01, 16.94], [1.0, 2.39, 17.04], [1.0, 6.98, 18.55], [3.0, 4.42, 18.65], [3.0, 0.51, 19.21], [1.0, 3.84, 19.92], [1.0, 1.44, 19.96], [3.0, 7.74, 20.79], [3.0, 5.35, 20.83], [1.0, 8.68, 21.54], [1.0, 4.77, 22.1], [3.0, 2.21, 22.2], [3.0, 6.8, 23.71], [1.0, 0.18, 23.81], [1.0, 4.08, 24.37], [3.0, 0.75, 25.08], [3.0, 3.15, 25.12], [1.0, 6.04, 25.95], [1.0, 8.44, 25.99], [3.0, 5.09, 26.61], [2.99, 9.0, 27.17], [1.05, 2.4, 27.5], [1.19, 6.93, 28.82], [3.01, 4.46, 28.84], [2.32, 0.52, 31.57], [0.1, 4.4, 31.29], [0.51, 1.51, 30.65], [3.22, 7.59, 31.37], [2.94, 4.29, 31.06], [0.12, 8.62, 31.58], [7.0, 9.13, 6.77], [5.0, 2.21, 6.89], [5.0, 7.1, 8.12], [7.01, 4.5, 8.27], [7.01, 0.51, 8.99], [5.0, 3.9, 9.59], [5.01, 1.52, 9.72], [7.01, 7.75, 10.45], [7.0, 5.36, 10.48], [5.01, 8.62, 11.25], [5.01, 4.8, 11.79], [7.01, 2.25, 11.91], [7.01, 6.8, 13.39], [5.0, 0.18, 13.49], [5.0, 4.08, 14.05], [7.01, 0.75, 14.76], [7.01, 3.15, 14.8], [5.0, 6.04, 15.63], [5.0, 8.44, 15.67], [7.01, 5.11, 16.38], [7.01, 9.01, 16.94], [5.0, 2.39, 17.04], [5.0, 6.98, 18.55], [7.01, 4.42, 18.65], [7.01, 0.51, 19.21], [5.0, 3.84, 19.92], [5.0, 1.44, 19.96], [7.01, 7.74, 20.79], [7.01, 5.35, 20.83], [5.0, 8.68, 21.54], [5.0, 4.77, 22.1], [7.01, 2.21, 22.2], [7.01, 6.8, 23.71], [5.0, 0.18, 23.81], [5.0, 4.08, 24.37], [7.01, 0.75, 25.08], [7.01, 3.15, 25.12], [5.0, 6.04, 25.95], [5.0, 8.44, 25.99], [7.02, 5.07, 26.73], [7.05, 8.95, 27.23], [4.97, 2.46, 27.38], [5.06, 6.91, 28.89], [6.97, 4.23, 29.07], [6.96, 0.55, 29.32], [4.16, 2.2, 31.51], [4.72, 0.79, 29.87], [7.25, 6.69, 31.09], [5.59, 4.17, 31.03], [6.09, 0.7, 31.57], [0.18, 8.77, 44.38], [1.5, 6.45, 44.48], [6.87, 1.9, 44.48], [6.18, 0.73, 42.24], [0.9, 0.73, 42.23], [7.46, 7.62, 42.24], [0.18, 1.88, 40.04], [1.54, 8.82, 40.04], [6.83, 8.72, 40.05], [0.19, 8.77, 37.83], [1.54, 6.41, 37.83], [6.84, 1.94, 37.84], [6.19, 0.73, 35.68], [0.87, 0.77, 35.6], [7.48, 7.59, 35.65], [0.15, 1.8, 33.22], [1.39, 8.72, 33.57], [6.73, 8.68, 33.5], [0.18, 4.17, 44.38], [1.5, 1.85, 44.48], [6.87, 6.49, 44.48], [6.18, 5.32, 42.24], [0.9, 5.32, 42.23], [7.46, 3.02, 42.24], [0.18, 6.47, 40.04], [1.54, 4.22, 40.04], [6.83, 4.13, 40.05], [0.18, 4.17, 37.83], [1.55, 1.84, 37.83], [6.82, 6.51, 37.84], [6.2, 5.32, 35.61], [0.91, 5.3, 35.57], [7.49, 3.01, 35.53], [0.11, 6.44, 33.41], [1.57, 4.18, 33.11], [6.78, 4.11, 33.29], [4.19, 1.88, 44.38], [5.5, 8.74, 44.48], [2.87, 4.2, 44.48], [2.18, 3.02, 42.24], [4.91, 3.02, 42.23], [3.46, 0.73, 42.24], [4.18, 4.17, 40.04], [5.54, 1.93, 40.04], [2.83, 1.83, 40.05], [4.18, 1.87, 37.82], [5.55, 8.72, 37.85], [2.82, 4.21, 37.82], [2.19, 3.04, 35.56], [4.91, 3.04, 35.63], [3.46, 0.72, 35.6], [4.2, 4.19, 33.43], [5.56, 1.94, 33.48], [2.86, 1.9, 33.39], [4.19, 6.47, 44.38], [5.5, 4.15, 44.48], [2.87, 8.79, 44.48], [2.18, 7.62, 42.24], [4.91, 7.62, 42.23], [3.46, 5.32, 42.24], [4.18, 8.77, 40.04], [5.54, 6.52, 40.04], [2.83, 6.42, 40.05], [4.18, 6.47, 37.84], [5.55, 4.13, 37.84], [2.82, 8.81, 37.83], [2.18, 7.6, 35.63], [4.89, 7.63, 35.62], [3.47, 5.32, 35.62], [4.15, 8.79, 33.39], [5.39, 6.49, 33.45], [2.77, 6.37, 33.22]], "largest_force_eV_per_A": 0.052}, "notes_on_the_results": {"warnings": ["The Fermi level has reached r²SCAN's own valence band, whose carriers hold it back, so the barriers are less sure. The edges are read just behind the relaxed atoms.", "The joined cell has rearranged, moving an atom of Cu in BaCu₂S₂ by 2.2 Å, and another search could end elsewhere.", "The crystals have begun to react or mix, and the values include that. These atoms have lost at least half of their shortest bonds to their own crystal, and are bonded to the other: 1 S of BaCu₂S₂ (from Cu to Si).", "Alone, the slab of BaCu₂S₂ has rearranged, moving an atom of Cu by 2.0 Å. Its bare levels are that slab's, and the work is measured against it."]}, "run_times": ["structure search with the learned potential PET-MAD and D3 (172 atoms): 383 s on 16 vCPUs (AMD EPYC).", "r²SCAN+rVV10 potentials and edges of a bulk crystal in our DFT code (20 atoms): 8 s on 16 vCPUs (AMD EPYC).", "HSE06 band edges of a bulk crystal in our DFT code (20 atoms): 9 s on 60 vCPUs (AMD EPYC).", "r²SCAN+rVV10 relaxation of a slab in our DFT code, 7 runs (72 to 172 atoms): 65 to 1,935 s each on 16 vCPUs (AMD EPYC, Intel Xeon).", "r²SCAN+rVV10 single point of a slab in our DFT code, 7 runs (72 to 172 atoms): 86 to 824 s each on 16 vCPUs (AMD EPYC, Intel Xeon)."]}